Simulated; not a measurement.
{"material": "P-6m2 WN(10-12) on I-4 ZnAl₂Se₄(100)", "family": "metals on semiconductors and insulators", "design": {"substrate": "ZnAl2Se4", "film": "WN", "fit": 1}, "method": "One abrupt interface between two stoichiometric slabs in vacuum, at 0 K, with the film strained to the substrate. Indices are on the axes of each space group's standard setting. Each crystal was relaxed beforehand in r²SCAN+rVV10 in VASP. The learned potential PET-MAD ranked its faces and endings, and with D3 chose the arrangement, and but for magnetic metals and some other magnets set the film's thinning and inner displacements and each slab's far face, which DFT holds as they are. r²SCAN+rVV10 in our DFT code (PAW, 480 eV, dipole correction) relaxed up to 6 Å on each side of the interface, and the same atoms of each slab alone, for up to three pairs of endings. The values are those of the pair with the highest work of separation less the cost of its two cuts, which is the potential's less what the bare slabs gain in DFT. Band edges are those of the unstrained bulk crystals in HSE06, plus any spin–orbit shift from r²SCAN in VASP, lined up by the atoms' potentials in each slab's middle, and followed to the interface along any field there.", "check_against_measurements": {"summary": "The barriers were compared with published measurements on 249 pairs, whatever face was measured and with a pair's two barriers related by its measured gap, and were 0.45 eV off for electrons and 0.53 for holes (root mean square), with the largest misses on wide gaps. Their differences between two substrates under one metal beat predicting none, though for electrons only narrowly without the gaps of over 5 eV, but those between two metals on one substrate didn't: they were 0.44 eV off against 0.38, though 70% of those measured at 0.2 eV or more had the right sign. The works were compared with those of 62 pairs, mostly from liquid drops on ceramics or glass and then raised by 28% (the median by which the solid metals' calculated surface energies exceed their liquids' measured surface tensions), and were 0.76 J/m² too high on average, most of all on nitrides, SiC and diamond, and their differences were worse than predicting none (1.04 against 0.54 J/m²). The dipole is unchecked. Where two metals' barriers were calculated to differ by 0.65 eV or more, the measured difference was typically a third of that, so a ranking of metals is the calculation's, and may not hold in real contacts. The 25 electron barriers that were calculated at 0.6 eV or less, with 1.5 eV or more for holes, were 0.5 eV too low on average. About a fifth of the library was added after this comparison: most of its magnets, ordered alloys and semimetals, every crystal of over 24 atoms, and those with Pr, Nd or a noble gas. Eleven electron barriers with those metals, seven of them Cr's, were then 0.77 eV off, or 0.43 without Cr on BN, which was 2.2 eV too low. Three more were stopped unfinished.", "properties": {"electron barrier": {"bar": "missed, with an error in a change of substrate of 0.63 eV, against a bar of 0.40 and 1.31 for predicting no change", "least_change_taken_as_resolved": "0.65 eV"}, "hole barrier": {"bar": "missed, with an error in a change of substrate of 0.80 eV, against a bar of 0.40 and 1.71 for predicting no change", "least_change_taken_as_resolved": "0.8 eV"}}, "failed": {"a barrier's change between two metals on one substrate": "an error of 0.44 eV, against a bar of 0.40 and 0.38 for predicting no change", "work of separation": "an error in a change of 1.04 J/m², against a bar of 0.45 and 0.54 for predicting no change"}}, "known_limit": "Against measurements of liquid metals on crystals with a gap, this method's works of separation did worse than predicting no change. They are those of ideal, clean faces, and can be many times the measured ones, above all on diamond, SiC and nitrides. Our DFT code often warns that a k-mesh, which is shifted off Γ, lacks the crystal's symmetry. For 107 bulk crystals with that warning, the HSE06 gaps were within 0.1 eV of VASP's. Its effect on the slabs is untested.", "warnings": ["Nothing tests how far the two crystals would react in time, or whether this interface could be grown. Other faces, endings or oxygen contents can give very different values."], "caution": "Some of these results are doubtful; see the notes after them.", "substrate": {"formula": "ZnAl2Se4", "space_group": "I-4", "lattice_lengths_A": [5.543, 5.543, 10.852], "face": "(100)", "cells_in_the_ending": 1, "outer_planes_before_relaxing": "Se₂, ZnAl₂ at 1.5 Å, Se₄ at 2.8 Å (the cut goes through a plane of Se₄, and leaves it partly filled, with Se₂)", "on_the_relaxed_bare_face": "each element's outermost atom lies at a depth of 0.0 Å for Se, 1.3 Å for Al and 1.8 Å for Zn", "hse06_gap_eV": 3.23, "r2scan_rvv10_gap_without_spin_orbit_coupling_eV": 2.89, "spin_orbit_coupling_included": true, "bare_ionisation_energy_eV": 7.28, "bare_electron_affinity_eV": 4.05}, "film": {"formula": "WN", "space_group": "P-6m2", "lattice_lengths_A": [2.845, 2.845, 2.888], "face": "(10-12)", "cells_in_the_ending": 1, "outer_planes_before_relaxing": "W, N at 0.8 Å, W at 1.2 Å, N at 2.1 Å", "on_the_relaxed_bare_face": "each element's outermost atom lies at a depth of 0.0 Å for W and 0.7 Å for N", "note": "The lattice lengths are the unstrained crystal's, and the bare levels the strained film's.", "bare_work_function_eV": 4.56}, "fit": "4 cells of WN(10-12) on 1 of ZnAl₂Se₄(100), with [10-1-1] along [010], in 60.2 Å² and 129 atoms; the film is strained by −2.9% and −4.6% in the plane and +4.0% along its normal", "values": {"electron_barrier_eV": 1.91, "hole_barrier_eV": 1.32, "work_of_separation_J_per_m2": 1.77, "shortest_distance_across_A": 2.53, "interface_dipole_eV": -1.4}, "standard_errors": {}, "definitions": {"electron_barrier_eV": "The substrate's conduction edge less the Fermi level.", "hole_barrier_eV": "The Fermi level less the substrate's valence edge.", "work_of_separation_J_per_m2": "The energy to part the interface into two relaxed slabs, with the film still strained.", "shortest_distance_across_A": "The shortest distance between an atom of the substrate and one of the film.", "interface_dipole_eV": "How far joining raises the film's levels against the substrate's, from where a common vacuum level puts them."}, "search": ["the learned potential PET-MAD, with D3's dispersion, relaxed 32 placings, and has a work of separation of 1.83 J/m² for this one", "ZnAl₂Se₄ ends, before relaxing and in one cell of its face, in Se₂, ZnAl₂ at 1.5 Å, Se₄ at 2.8 Å (the cut goes through a plane of Se₄, and leaves it partly filled, with Se₂)", "WN ends, before relaxing and in one cell of its face, in W, N at 0.8 Å, W at 1.2 Å, N at 2.1 Å"], "other_endings": [], "bonding": "shortest distance across 2.53 Å (W–Se, the film's atom first); contacts within 1.17 times their covalent radii and 0.7 Å of both atoms' shortest: W–Se 8.3 per nm² at 2.53–2.67 Å, W–Al 5.0 per nm² at 2.56–3.13 Å, W–Zn 1.7 per nm² at 2.61 Å", "structure": {"cell_A": [[5.543, 0.0, 0.0], [0.0, 10.852, 0.0], [0.0, 0.0, 46.08]], "symbols": "Se Se Zn Al Al Se Se Se Se Zn Al Al Se Se Se Se Zn Al Al Se Se Se Se Zn Al Al Se Se Se Se Zn Al Al Se Se Se Se Zn Al Al Se Se Se Se Zn Al Al Se Se N W N W N W N W N W N W N W N W N W N W N W N W N W N W N W N W N W N W N W N W N W N W N W N W N W N W N W N W N W N W N W N W N W N W N W N W N W N W N W N W", "substrate_atoms": 49, "positions_from_the_learned_potential_A": [[1.46, 1.28, 6.62], [4.11, 4.14, 6.73], [0.35, 0.46, 8.45], [5.17, 4.98, 8.55], [2.74, 2.65, 7.96], [4.13, 6.88, 9.51], [1.45, 9.42, 9.56], [1.42, 3.95, 9.63], [4.1, 1.47, 9.66], [2.76, 5.45, 11.01], [2.79, 10.84, 10.98], [0.01, 8.15, 10.99], [1.37, 1.41, 12.31], [4.23, 3.99, 12.36], [4.08, 9.42, 12.4], [1.4, 6.86, 12.45], [0.0, 0.0, 13.76], [5.54, 5.43, 13.76], [2.77, 2.71, 13.76], [4.14, 6.86, 15.08], [1.46, 9.42, 15.13], [1.31, 3.99, 15.17], [4.17, 1.43, 15.22], [2.77, 5.43, 16.54], [2.77, 0.0, 16.54], [0.0, 8.14, 16.54], [1.37, 1.43, 17.85], [4.23, 3.99, 17.9], [4.08, 9.42, 17.94], [1.4, 6.86, 17.99], [0.0, 0.0, 19.31], [0.0, 5.43, 19.31], [2.77, 2.71, 19.31], [4.14, 6.82, 20.64], [1.47, 9.36, 20.53], [1.34, 4.02, 20.75], [4.19, 1.45, 20.75], [2.74, 5.51, 22.19], [2.76, 10.79, 21.94], [0.06, 8.11, 22.0], [1.32, 0.94, 23.5], [4.26, 4.01, 23.48], [4.27, 9.56, 23.32], [1.29, 6.91, 23.61], [2.53, 8.7, 24.82], [4.52, 4.6, 25.87], [2.76, 2.45, 24.45], [1.36, 4.16, 25.48], [4.23, 0.96, 25.94], [3.61, 10.59, 39.46], [4.81, 9.23, 38.72], [1.28, 9.23, 38.26], [2.65, 7.87, 37.63], [4.76, 10.59, 37.07], [0.61, 9.23, 36.25], [2.66, 9.23, 35.91], [4.04, 7.87, 35.01], [0.58, 10.58, 34.58], [1.97, 9.23, 33.71], [4.05, 9.23, 33.29], [5.43, 7.88, 32.43], [1.96, 10.58, 32.0], [3.33, 9.24, 31.1], [5.41, 9.23, 30.73], [1.23, 7.87, 29.83], [3.3, 10.6, 29.38], [4.64, 9.21, 28.56], [1.1, 9.22, 28.17], [2.58, 7.88, 27.41], [3.61, 2.45, 39.46], [4.81, 1.09, 38.72], [1.28, 1.09, 38.26], [2.65, 10.59, 37.63], [4.76, 2.45, 37.07], [0.61, 1.09, 36.25], [2.66, 1.09, 35.91], [4.04, 10.58, 35.01], [0.58, 2.45, 34.58], [1.97, 1.09, 33.71], [4.05, 1.09, 33.29], [5.43, 10.58, 32.41], [1.96, 2.43, 32.0], [3.35, 1.08, 31.1], [5.41, 1.08, 30.75], [1.23, 10.6, 29.8], [3.32, 2.4, 29.43], [4.68, 1.09, 28.4], [1.18, 1.11, 28.14], [2.63, 10.5, 27.31], [3.61, 5.16, 39.46], [4.81, 3.8, 38.72], [1.28, 3.8, 38.26], [2.65, 2.45, 37.63], [4.76, 5.16, 37.07], [0.61, 3.8, 36.25], [2.66, 3.8, 35.91], [4.04, 2.44, 35.01], [0.58, 5.16, 34.58], [1.97, 3.8, 33.71], [4.05, 3.8, 33.29], [5.42, 2.44, 32.43], [1.96, 5.15, 32.0], [3.33, 3.79, 31.14], [5.41, 3.79, 30.76], [1.25, 2.42, 29.86], [3.3, 5.18, 29.51], [4.67, 3.79, 28.62], [1.15, 3.79, 28.32], [2.61, 2.57, 27.3], [3.61, 7.87, 39.46], [4.81, 6.52, 38.72], [1.28, 6.52, 38.26], [2.65, 5.16, 37.63], [4.76, 7.87, 37.07], [0.61, 6.52, 36.25], [2.66, 6.52, 35.91], [4.04, 5.16, 35.01], [0.58, 7.87, 34.58], [1.97, 6.51, 33.71], [4.05, 6.52, 33.29], [5.42, 5.16, 32.44], [1.96, 7.88, 32.0], [3.35, 6.52, 31.15], [5.42, 6.53, 30.78], [1.23, 5.17, 29.9], [3.3, 7.86, 29.47], [4.64, 6.5, 28.54], [1.1, 6.51, 28.19], [2.6, 5.18, 27.45]], "relaxed_positions_A": [[1.46, 1.28, 6.62], [4.11, 4.14, 6.73], [0.35, 0.46, 8.45], [5.17, 4.98, 8.55], [2.74, 2.65, 7.96], [4.13, 6.88, 9.51], [1.45, 9.42, 9.56], [1.42, 3.95, 9.63], [4.1, 1.47, 9.66], [2.76, 5.45, 11.01], [2.79, 10.84, 10.98], [0.01, 8.15, 10.99], [1.37, 1.41, 12.31], [4.23, 3.99, 12.36], [4.08, 9.42, 12.4], [1.4, 6.86, 12.45], [0.0, 0.0, 13.76], [5.54, 5.43, 13.76], [2.77, 2.71, 13.76], [4.14, 6.86, 15.08], [1.46, 9.42, 15.13], [1.31, 3.99, 15.17], [4.17, 1.43, 15.22], [2.77, 5.43, 16.54], [2.77, 0.0, 16.54], [0.0, 8.14, 16.54], [1.37, 1.43, 17.85], [4.23, 3.99, 17.9], [4.08, 9.42, 17.94], [1.4, 6.86, 17.99], [0.0, 0.0, 19.31], [0.0, 5.43, 19.31], [2.77, 2.71, 19.31], [4.14, 6.83, 20.62], [1.47, 9.34, 20.54], [1.33, 4.0, 20.73], [4.17, 1.41, 20.77], [2.74, 5.5, 22.14], [2.76, 10.73, 21.97], [0.07, 8.09, 22.02], [1.33, 0.94, 23.5], [4.33, 4.01, 23.38], [4.28, 9.52, 23.38], [1.29, 6.83, 23.6], [2.73, 8.41, 24.91], [4.51, 4.71, 25.72], [2.81, 2.48, 24.31], [1.41, 4.04, 25.53], [4.21, 1.06, 25.95], [3.55, 10.66, 39.54], [4.75, 9.3, 38.8], [1.22, 9.3, 38.34], [2.59, 7.95, 37.71], [4.69, 10.66, 37.15], [0.55, 9.3, 36.33], [2.6, 9.3, 35.99], [3.98, 7.94, 35.09], [0.52, 10.66, 34.66], [1.91, 9.3, 33.79], [3.99, 9.3, 33.37], [5.34, 7.95, 32.45], [1.9, 10.65, 32.05], [3.3, 9.3, 31.18], [5.38, 9.31, 30.69], [1.22, 7.95, 29.88], [3.29, 10.67, 29.37], [4.67, 9.29, 28.62], [1.1, 9.29, 28.17], [2.59, 7.94, 27.47], [3.55, 2.52, 39.54], [4.75, 1.17, 38.8], [1.22, 1.16, 38.34], [2.59, 10.66, 37.71], [4.69, 2.52, 37.15], [0.55, 1.16, 36.33], [2.6, 1.16, 35.99], [3.98, 10.66, 35.09], [0.52, 2.52, 34.66], [1.91, 1.16, 33.79], [3.99, 1.16, 33.37], [5.34, 10.65, 32.44], [1.9, 2.52, 32.06], [3.31, 1.15, 31.19], [5.36, 1.14, 30.72], [1.21, 10.66, 29.87], [3.3, 2.47, 29.46], [4.66, 1.17, 28.48], [1.16, 1.18, 28.24], [2.59, 10.62, 27.4], [3.55, 5.23, 39.54], [4.75, 3.88, 38.8], [1.22, 3.88, 38.34], [2.59, 2.52, 37.71], [4.69, 5.23, 37.15], [0.55, 3.88, 36.33], [2.6, 3.88, 35.99], [3.98, 2.52, 35.09], [0.52, 5.23, 34.66], [1.91, 3.87, 33.79], [3.99, 3.88, 33.37], [5.35, 2.52, 32.45], [1.91, 5.22, 32.05], [3.3, 3.86, 31.18], [5.37, 3.87, 30.74], [1.21, 2.5, 29.91], [3.28, 5.25, 29.48], [4.67, 3.87, 28.67], [1.15, 3.87, 28.37], [2.58, 2.56, 27.43], [3.55, 7.95, 39.54], [4.75, 6.59, 38.8], [1.22, 6.59, 38.34], [2.59, 5.23, 37.71], [4.69, 7.95, 37.15], [0.55, 6.59, 36.33], [2.6, 6.59, 35.99], [3.98, 5.23, 35.09], [0.52, 7.94, 34.66], [1.91, 6.59, 33.79], [3.99, 6.59, 33.37], [5.35, 5.23, 32.45], [1.89, 7.95, 32.07], [3.31, 6.59, 31.23], [5.37, 6.6, 30.73], [1.21, 5.25, 29.92], [3.3, 7.94, 29.49], [4.68, 6.59, 28.63], [1.13, 6.57, 28.21], [2.67, 5.26, 27.4]], "largest_force_eV_per_A": 0.029}, "notes_on_the_results": {"warnings": ["ZnAl₂Se₄'s bare levels, and so the dipole, are those of its partly filled plane, and may be far from a real surface's. So may the line-up, where the crystals hardly bond.", "The joined cell has rearranged, moving an atom of Zn in ZnAl₂Se₄ by 3.7 Å, and another search could end elsewhere.", "The crystals have begun to react or mix, and the values include that. These atoms have lost at least half of their shortest bonds to their own crystal, and are bonded to the other: 1 Se of ZnAl₂Se₄ (from Zn to W)."]}, "run_times": ["structure search with the learned potential PET-MAD and D3 (129 atoms): 304 s on 16 vCPUs (AMD EPYC).", "r²SCAN+rVV10 potentials and edges of a bulk crystal in our DFT code (7 atoms): 7 s on 16 vCPUs (AMD EPYC).", "HSE06 band edges of a bulk crystal in our DFT code (7 atoms): 12 s on 16 vCPUs (AMD EPYC).", "r²SCAN+rVV10 relaxation of a slab in our DFT code, 3 runs (49 to 129 atoms): 32 to 1,498 s each on 16 vCPUs (AMD EPYC, Intel Xeon).", "r²SCAN+rVV10 single point of a slab in our DFT code, 3 runs (49 to 129 atoms): 90 to 340 s each on 16 vCPUs (AMD EPYC, Intel Xeon)."]}